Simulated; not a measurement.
{"material": "amorphous Si₆₅Sc₂₇Ta₈ oxide", "family": "silicate, aluminate and oxynitride glasses", "design": {"Al": 0, "Mg": 0, "Sr": 0, "La": 0, "Y": 0, "Sc": 27, "Ta": 8, "Ti": 0, "nitrogen": 0}, "nominal_atomic_percent": {"Si": 22.38, "Sc": 9.29, "Ta": 2.75, "O": 65.58}, "method": "One small cell of this glass, which a learned potential quenched from the melt. r²SCAN in the DFT code relaxed the atoms without spin, in a cell whose volume the potential had set, and HSE06 was run on the result. A gap lies between a cell's highest filled and lowest empty levels at Γ, so tail and defect states count. The formation energy is from the elements' crystals and O₂ and N₂ molecules, with no correction. The quench is many orders of magnitude faster than any real melt's, and the glass has no hydrogen or pores, so a deposited film may be denser or lighter. This composition may crystallise or unmix when it is really melted.", "check_against_measurements": "None of these values has been checked against measurements.", "atoms_in_the_cell": {"O": 54, "Sc": 7, "Si": 18, "Ta": 3}, "shows_crystalline_order": false, "formation_energy_ev_per_atom": -3.082, "r2scan_gap_ev": 4.65, "hse06_gap_ev": 5.865, "relaxation": {"converged": true, "steps": 8, "energy_change_ev": -0.161, "largest_force_left_ev_per_angstrom": 0.029}, "structure_from_the_learned_potential": {"cubic_cell_side_angstrom": 10.573, "positions_angstrom": {"O": [[2.259, 9.316, 7.095], [7.66, 2.633, 9.957], [3.355, 6.744, 0.028], [6.588, 0.925, 1.762], [4.869, 4.542, 4.249], [5.16, 2.789, 8.929], [3.167, 6.703, 7.994], [3.974, 8.202, 4.805], [4.966, 9.541, 2.447], [5.963, 9.632, 10.48], [10.326, 6.124, 4.324], [8.476, 2.794, 2.566], [0.238, 0.284, 6.599], [7.251, 7.399, 2.647], [7.311, 3.273, 7.423], [3.225, 4.432, 9.29], [9.713, 3.095, 8.423], [9.452, 4.627, 6.363], [10.01, 3.823, 0.324], [5.272, 9.38, 7.534], [4.229, 0.853, 0.685], [1.725, 5.818, 2.007], [2.643, 5.64, 5.157], [2.713, 8.071, 2.362], [7.109, 6.389, 0.194], [4.457, 0.649, 5.135], [0.353, 9.712, 0.527], [10.016, 0.846, 3.586], [1.052, 5.988, 9.647], [2.962, 2.993, 4.992], [6.427, 4.388, 2.206], [2.615, 1.352, 6.964], [9.395, 7.572, 0.911], [8.54, 9.386, 9.776], [4.333, 4.264, 6.805], [9.27, 9.083, 4.853], [7.908, 9.442, 7.007], [4.463, 6.198, 2.335], [8.278, 6.892, 5.9], [3.919, 3.672, 1.79], [6.844, 7.56, 8.512], [1.383, 0.364, 9.036], [9.816, 1.259, 10.338], [1.67, 1.644, 0.693], [5.672, 5.302, 8.867], [8.667, 9.919, 1.871], [2.035, 0.628, 4.42], [7.99, 4.806, 4.286], [6.598, 8.761, 5.004], [6.74, 0.816, 8.135], [8.796, 5.387, 1.913], [1.271, 8.793, 4.294], [8.322, 5.355, 8.663], [7.348, 0.81, 4.528]], "Sc": [[5.573, 7.907, 3.479], [6.189, 0.026, 6.019], [1.537, 6.771, 3.977], [3.157, 9.59, 3.65], [3.37, 2.512, 0.317], [0.101, 5.565, 0.734], [3.789, 8.173, 6.855]], "Si": [[8.042, 8.469, 5.71], [9.064, 5.652, 5.173], [4.588, 4.241, 8.377], [6.735, 2.346, 8.649], [4.896, 4.597, 2.629], [9.325, 2.733, 9.975], [3.05, 6.718, 1.591], [7.924, 4.274, 2.783], [1.628, 0.148, 7.486], [3.073, 1.455, 5.402], [8.031, 6.77, 1.439], [2.608, 6.03, 9.319], [9.372, 9.231, 0.595], [5.426, 10.516, 1.192], [8.709, 4.113, 7.672], [3.652, 4.418, 5.33], [0.737, 0.62, 10.487], [6.998, 6.128, 9.189]], "Ta": [[6.849, 9.433, 8.794], [0.186, 10.247, 4.802], [8.141, 0.932, 2.889]]}}, "structure_relaxed_by_dft": {"cubic_cell_side_angstrom": 10.573, "positions_angstrom": {"O": [[2.197, 9.326, 7.101], [7.648, 2.667, 9.936], [3.433, 6.668, 0.042], [6.618, 0.921, 1.797], [4.853, 4.426, 4.239], [5.153, 2.756, 8.87], [3.212, 6.696, 8.011], [4.012, 8.348, 4.82], [4.984, 9.551, 2.443], [5.951, 9.703, 10.448], [10.292, 6.156, 4.323], [8.508, 2.791, 2.605], [0.232, 0.356, 6.562], [7.22, 7.385, 2.627], [7.319, 3.299, 7.408], [3.23, 4.387, 9.278], [9.713, 3.112, 8.429], [9.469, 4.641, 6.355], [10.023, 3.814, 0.324], [5.26, 9.423, 7.508], [4.239, 0.874, 0.719], [1.729, 5.811, 1.991], [2.699, 5.702, 5.097], [2.752, 8.042, 2.335], [7.106, 6.362, 0.192], [4.535, 0.847, 5.234], [0.327, 9.705, 0.525], [10.084, 0.771, 3.523], [1.099, 5.959, 9.679], [2.845, 3.025, 5.026], [6.424, 4.349, 2.198], [2.613, 1.367, 7.015], [9.392, 7.541, 0.918], [8.517, 9.348, 9.798], [4.311, 4.281, 6.784], [9.321, 9.056, 4.928], [7.901, 9.413, 7.034], [4.471, 6.172, 2.403], [8.231, 6.88, 5.897], [3.899, 3.696, 1.739], [6.757, 7.552, 8.527], [1.32, 0.384, 9.032], [9.768, 1.259, 10.368], [1.638, 1.622, 0.709], [5.685, 5.258, 8.848], [8.636, 9.868, 1.885], [2.093, 0.576, 4.512], [7.97, 4.806, 4.294], [6.635, 8.788, 4.985], [6.776, 0.824, 8.117], [8.786, 5.371, 1.918], [1.274, 8.782, 4.204], [8.326, 5.386, 8.635], [7.434, 0.783, 4.529]], "Sc": [[5.564, 7.932, 3.493], [6.18, 0.048, 6.013], [1.509, 6.76, 3.938], [3.131, 9.586, 3.586], [3.335, 2.491, 0.313], [0.105, 5.564, 0.714], [3.758, 8.231, 6.88]], "Si": [[8.051, 8.472, 5.724], [9.041, 5.661, 5.173], [4.581, 4.217, 8.353], [6.741, 2.352, 8.618], [4.886, 4.561, 2.628], [9.31, 2.747, 9.971], [3.089, 6.672, 1.598], [7.918, 4.264, 2.786], [1.59, 0.182, 7.481], [3.076, 1.495, 5.46], [8.024, 6.75, 1.446], [2.656, 6.005, 9.327], [9.351, 9.206, 0.61], [5.453, 10.541, 1.2], [8.721, 4.128, 7.662], [3.621, 4.414, 5.31], [0.689, 0.617, 10.495], [6.989, 6.117, 9.181]], "Ta": [[6.845, 9.424, 8.776], [0.22, 10.231, 4.8], [8.189, 0.931, 2.892]]}}, "run_times": ["a learned potential's quench at 7 K/ps in LAMMPS, 4 melts to a run, 4 runs (398 to 401 atoms): 3,084 to 3,155 s each on 4 vCPUs (AMD EPYC).", "a learned potential's quench of 6 small cells in LAMMPS (81 atoms): 180 s on 4 vCPUs (AMD EPYC).", "r²SCAN relaxation, 6 runs (81 to 82 atoms): 29 to 132 s each on 16 vCPUs (AMD EPYC, Intel Xeon).", "r²SCAN single point, 6 runs (81 to 82 atoms): 6 to 22 s each on 16 vCPUs (AMD EPYC, Intel Xeon).", "HSE06 single point, 6 runs (81 to 82 atoms): 16 to 84 s each on 16 vCPUs (AMD EPYC, Intel Xeon)."]}